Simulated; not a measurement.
{"series": "Thermal ALD from Ni(dmap)2 and Si3H8", "what_changes": "the film or its face", "about": "These values are gathered from the members' own records, and the series may have further members that aren't given here. A pair of members is compared in the methods that have both. The methods disagree on it if two put it in opposite orders, each by more than any stated margin, and it's otherwise too close to tell if one is within that margin. Signs are counted likewise. A percentage is null where the mean size is within the margin. Agreement between methods doesn't show that they're right.", "quantities": [{"quantity": "the lowest temperature at which the precursor by itself goes on depositing its metal, or a carbide, nitride, oxide or phosphide of it, in K", "methods_and_checks": ["Our own mean-field simulations of thermal ALD on one face of the film, every 25 °C from 50 to 650 °C, with rate constants from plane-wave DFT: rev-vdW-DF2's structures and vibrations, and each functional's single points. Doses are 10 Pa of the precursor for 2 s and 100 Pa of each co-reactant for 10 s. optB88-vdW is close kin to rev-vdW-DF2, and RPBE has no dispersion, which can give a molecule a false barrier to landing. The model has only the film's own surface and buries free carbon only where a quantity says so, so it can miss the decomposition that ends a real window. It assumes that by-products never return, so that an uphill cycle can run, that a dose of Si or B limits itself, and that just one layer of a compound film can react in a cycle, and mixes freely. It also assumes that H and a co-reactant's own species don't crowd the precursor's, though in DFT's layers they do. Many windows rest on that, so a note gives rev-vdW-DF2's value with shared crowding where it differs. Each cycle has its own list of steps, whose choice can change a carbon-bearing precursor's growth hundreds of times, and decide whether there is any. A full layer can jam, since a step's products need their whole size in it, which can give a false lack of growth. Growth can be very sensitive to those sizes: making one residue 7% smaller cut one cycle's a hundredfold, and giving fragments that differ only in H their own sizes, in place of one, moved some onsets by over 200 K, in several functionals alike. Growth counts as the film's where it's near its composition, the precursor doesn't go on depositing with its residues, and no one foreign solid stays favoured, with over one atom a nm² of its foreign elements on the face, through all the doses (in unlimited growth, the precursor's) of the last cycle, or of most of the last ones where they swing. One usually is after some dose, so a real film may be impure. Growth doesn't count as self-limited where a longer dose of the precursor, or of a co-reactant with Al or Zn, was found to raise the deposit steeply, to several layers. All four functionals put every checked deposition from a halide, a carbonyl or RuO4 too far uphill, by about half of its enthalpy's mean size, so a lack of growth, or etching, may be false even where they agree. This model missed our pass mark against published processes (70% of each outcome right, and temperatures within 50 K, better than guessing their median and 75% in order). So did an earlier version, whose cases guided its changes. It ran at its own doses, on flat faces, and is fitted to no case, but wasn't built blind to any. Growth counted, self-limited or not, at any temperature that the paper tried, unless one foreign solid stayed favoured. The figures are rev-vdW-DF2's. Its new cases are too few for a pass. Of 6 processes that grew the metal, it grew it in 3, but all of those are just old cases with one more dose. In 6 that grew an oxide or a nitride, it grew no metal, but nothing else either. For 7 precursors, its temperatures of decomposition were a mean 219 K from the published ones (42% of the absolute temperature; +162 K with its sign), or 120 K (23%; +40 K) if their carbon can become graphite, against 85 K for guessing their median. Many of the published ones are only upper bounds, and one is disputed. On the old cases, which are no test of the changes, it grew the metal in 19 of the 24 that did (RPBE in 4, and rev-vdW-DF2 in 2 if every adsorbate crowds every other), and wrongly in 3 of the 11 that didn't. It was off by 78 K (16%; +58 K) in 18 lowest reported temperatures of growth, against 47 K for guessing, and by 267 K (50%; +255 K) in 8 of decomposition, or 126 K (24%; +37 K) with graphite, against 86 K. Temperatures outside 50 to 650 °C count as those ends, and without graphite 9 of the 15 precursors didn't decompose below 650 °C. Most of the processes that grew the metal burn the ligands of Ru, Rh or Ir, and none confirms the model's growth from a chloride, or of a silicide or an aluminide. The model also missed our pass mark on published processes for Co, Cu, Ni, Pt, W and four nitrides, with no silicide or aluminide among them. They were listed beforehand, but the model was then changed after runs on closely related cycles, and a few weren't calculated. In rev-vdW-DF2 it grew the metal in 13 of 15 that did (7 if every adsorbate crowds every other, and 4 in RPBE), though two of those were only a Cu precursor's own decomposition. The count stayed at 13 until more of nitrogen's steps were added, which made it 14, but that came after these results had been seen, so the gain is no test. It grew the metal in just 2 of 12 more that had been set aside as poorer tests. It grew a conducting nitride in 2 of 10 that did, and only from 450 °C. Of 28 that gave an oxide, another nitride or nothing, it wrongly grew the conductor in 11 (4 with that crowding), and nothing in 14. With O₂ or O₃ as the only co-reactant, all 12 processes of Co, Cu, Ni and W really gave oxides, but it gave the metal in 7. It was off by a mean 122 K (23% of the absolute temperature; +89 K with its sign) in 11 lowest reported temperatures of growth, most of all on the nitrides, against 79 K for guessing their median. In 11 temperatures of decomposition, many only bounds and none on Cu or Ni, it was off by 264 K (51%; +264 K), or 135 K (26%; +84 K) with graphite, against 66 K. Those figures count as 650 °C the 2 that didn't grow below that, and the 7 that didn't decompose (1 with graphite)."], "members": [{"member": "NiSi(010)", "note": "Any metal from the precursor by itself grows at this compound face's rates, though it would soon cover the face, so such growth may be false. As the precursor lands, a ligand already lets go of much of its hold on the metal, so its binding includes that, and its first barriers aren't those of the whole molecule. Whether a search finds such a form is partly chance, and can make similar precursors' binding differ by over 2 eV. The precursor's carbon has no sink in the model's main runs, so any that stays shuts the face, and limits the growth by assumption. A lack of deposition by the precursor alone, or a window's upper end, is therefore no sign that it's stable. In the other limit, if its carbon can also become graphite with no barrier, which may be too easy, the precursor alone first goes on depositing at 200 °C in rev-vdW-DF2. Only bare C atoms and chains become graphite, so any other fragments can jam the face, and delay that by over 100 K. Near or below the simulated amounts of Ni* and O*, DFT's layers rebuild the face or react, so their saturation is unsure, and a real face may go on reacting.", "rev-vdW-DF2": 473.0, "r²SCAN+rVV10": 498.0, "optB88-vdW": 473.0, "RPBE": 498.0}, {"member": "NiSi(111)", "note": "No temperature can be given in rev-vdW-DF2, r²SCAN+rVV10, optB88-vdW and RPBE. As the precursor lands, a ligand already lets go of much of its hold on the metal, so its binding includes that, and its first barriers aren't those of the whole molecule. Whether a search finds such a form is partly chance, and can make similar precursors' binding differ by over 2 eV. The precursor's carbon has no sink in the model's main runs, so any that stays shuts the face, and limits the growth by assumption. A lack of deposition by the precursor alone, or a window's upper end, is therefore no sign that it's stable. In the other limit, if its carbon can also become graphite with no barrier, which may be too easy, the precursor alone still stops up to 650 °C in rev-vdW-DF2. Other residues, or fragments that don't reach bare C, can still shut the face, so that is no sign of stability either. Near or below the simulated amounts of O*, DFT's layers rebuild the face or react, so their saturation is unsure, and a real face may go on reacting."}, {"member": "NiSi₂(111)", "note": "No temperature can be given in RPBE. With shared crowding, none. Any metal from the precursor by itself grows at this compound face's rates, though it would soon cover the face, so such growth may be false. The precursor's carbon has no sink in the model's main runs, so any that stays shuts the face, and limits the growth by assumption. A lack of deposition by the precursor alone, or a window's upper end, is therefore no sign that it's stable. In the other limit, if its carbon can also become graphite with no barrier, which may be too easy, the precursor alone still stops up to 650 °C in rev-vdW-DF2. Other residues, or fragments that don't reach bare C, can still shut the face, so that is no sign of stability either. Near or below the simulated amounts of O*, DFT's layers rebuild the face or react, so their saturation is unsure, and a real face may go on reacting.", "rev-vdW-DF2": 823.0, "r²SCAN+rVV10": 898.0, "optB88-vdW": 848.0}, {"member": "δ-Ni₂Si(100)", "note": "No temperature can be given in RPBE. With shared crowding, 323 K. Any metal from the precursor by itself grows at this compound face's rates, though it would soon cover the face, so such growth may be false. The precursor's carbon has no sink in the model's main runs, so any that stays shuts the face, and limits the growth by assumption. A lack of deposition by the precursor alone, or a window's upper end, is therefore no sign that it's stable. In the other limit, if its carbon can also become graphite with no barrier, which may be too easy, the precursor alone first goes on depositing at 425 °C in rev-vdW-DF2. Only bare C atoms and chains become graphite, so any other fragments can jam the face, and delay that by over 100 K.", "rev-vdW-DF2": 698.0, "r²SCAN+rVV10": 748.0, "optB88-vdW": 723.0}], "agreement": {"margin": 25.0, "all methods but RPBE": {"on_each_member's_sign": {"agree": 3, "disagree": 0}, "on_each_pair's_order": {"agree": 3, "disagree": 0}}, "all methods": {"on_each_member's_sign": {"agree": 3, "disagree": 0}, "on_each_pair's_order": {"agree": 3, "disagree": 0}}, "r²SCAN+rVV10 against rev-vdW-DF2": {"on_each_member's_sign": {"agree": 3, "disagree": 0}, "on_each_pair's_order": {"agree": 3, "disagree": 0}, "mean_difference": 50.0, "mean_absolute_difference_as_percent_of_the_mean_size": 7.5, "mean_absolute_difference_in_changes_between_members_as_percent_of_their_mean_size": 14.3}, "optB88-vdW against rev-vdW-DF2": {"on_each_member's_sign": {"agree": 3, "disagree": 0}, "on_each_pair's_order": {"agree": 3, "disagree": 0}, "mean_difference": 16.7, "mean_absolute_difference_as_percent_of_the_mean_size": 2.5, "mean_absolute_difference_in_changes_between_members_as_percent_of_their_mean_size": 7.1}}}, {"quantity": "the lowest temperature at which one dose of the precursor by itself leaves a C atom a nm² in broken ligands, in K", "methods_and_checks": ["Our own mean-field simulations of thermal ALD on one face of the film, every 25 °C from 50 to 650 °C, with rate constants from plane-wave DFT: rev-vdW-DF2's structures and vibrations, and each functional's single points. Doses are 10 Pa of the precursor for 2 s and 100 Pa of each co-reactant for 10 s. optB88-vdW is close kin to rev-vdW-DF2, and RPBE has no dispersion, which can give a molecule a false barrier to landing. The model has only the film's own surface and buries free carbon only where a quantity says so, so it can miss the decomposition that ends a real window. It assumes that by-products never return, so that an uphill cycle can run, that a dose of Si or B limits itself, and that just one layer of a compound film can react in a cycle, and mixes freely. It also assumes that H and a co-reactant's own species don't crowd the precursor's, though in DFT's layers they do. Many windows rest on that, so a note gives rev-vdW-DF2's value with shared crowding where it differs. Each cycle has its own list of steps, whose choice can change a carbon-bearing precursor's growth hundreds of times, and decide whether there is any. A full layer can jam, since a step's products need their whole size in it, which can give a false lack of growth. Growth can be very sensitive to those sizes: making one residue 7% smaller cut one cycle's a hundredfold, and giving fragments that differ only in H their own sizes, in place of one, moved some onsets by over 200 K, in several functionals alike. Growth counts as the film's where it's near its composition, the precursor doesn't go on depositing with its residues, and no one foreign solid stays favoured, with over one atom a nm² of its foreign elements on the face, through all the doses (in unlimited growth, the precursor's) of the last cycle, or of most of the last ones where they swing. One usually is after some dose, so a real film may be impure. Growth doesn't count as self-limited where a longer dose of the precursor, or of a co-reactant with Al or Zn, was found to raise the deposit steeply, to several layers. All four functionals put every checked deposition from a halide, a carbonyl or RuO4 too far uphill, by about half of its enthalpy's mean size, so a lack of growth, or etching, may be false even where they agree. This model missed our pass mark against published processes (70% of each outcome right, and temperatures within 50 K, better than guessing their median and 75% in order). So did an earlier version, whose cases guided its changes. It ran at its own doses, on flat faces, and is fitted to no case, but wasn't built blind to any. Growth counted, self-limited or not, at any temperature that the paper tried, unless one foreign solid stayed favoured. The figures are rev-vdW-DF2's. Its new cases are too few for a pass. Of 6 processes that grew the metal, it grew it in 3, but all of those are just old cases with one more dose. In 6 that grew an oxide or a nitride, it grew no metal, but nothing else either. For 7 precursors, its temperatures of decomposition were a mean 219 K from the published ones (42% of the absolute temperature; +162 K with its sign), or 120 K (23%; +40 K) if their carbon can become graphite, against 85 K for guessing their median. Many of the published ones are only upper bounds, and one is disputed. On the old cases, which are no test of the changes, it grew the metal in 19 of the 24 that did (RPBE in 4, and rev-vdW-DF2 in 2 if every adsorbate crowds every other), and wrongly in 3 of the 11 that didn't. It was off by 78 K (16%; +58 K) in 18 lowest reported temperatures of growth, against 47 K for guessing, and by 267 K (50%; +255 K) in 8 of decomposition, or 126 K (24%; +37 K) with graphite, against 86 K. Temperatures outside 50 to 650 °C count as those ends, and without graphite 9 of the 15 precursors didn't decompose below 650 °C. Most of the processes that grew the metal burn the ligands of Ru, Rh or Ir, and none confirms the model's growth from a chloride, or of a silicide or an aluminide. The model also missed our pass mark on published processes for Co, Cu, Ni, Pt, W and four nitrides, with no silicide or aluminide among them. They were listed beforehand, but the model was then changed after runs on closely related cycles, and a few weren't calculated. In rev-vdW-DF2 it grew the metal in 13 of 15 that did (7 if every adsorbate crowds every other, and 4 in RPBE), though two of those were only a Cu precursor's own decomposition. The count stayed at 13 until more of nitrogen's steps were added, which made it 14, but that came after these results had been seen, so the gain is no test. It grew the metal in just 2 of 12 more that had been set aside as poorer tests. It grew a conducting nitride in 2 of 10 that did, and only from 450 °C. Of 28 that gave an oxide, another nitride or nothing, it wrongly grew the conductor in 11 (4 with that crowding), and nothing in 14. With O₂ or O₃ as the only co-reactant, all 12 processes of Co, Cu, Ni and W really gave oxides, but it gave the metal in 7. It was off by a mean 122 K (23% of the absolute temperature; +89 K with its sign) in 11 lowest reported temperatures of growth, most of all on the nitrides, against 79 K for guessing their median. In 11 temperatures of decomposition, many only bounds and none on Cu or Ni, it was off by 264 K (51%; +264 K), or 135 K (26%; +84 K) with graphite, against 66 K. Those figures count as 650 °C the 2 that didn't grow below that, and the 7 that didn't decompose (1 with graphite)."], "members": [{"member": "NiSi(010)", "note": "Perhaps lower in rev-vdW-DF2, r²SCAN+rVV10, optB88-vdW and RPBE. With shared crowding, 398 K. Any metal from the precursor by itself grows at this compound face's rates, though it would soon cover the face, so such growth may be false. As the precursor lands, a ligand already lets go of much of its hold on the metal, so its binding includes that, and its first barriers aren't those of the whole molecule. Whether a search finds such a form is partly chance, and can make similar precursors' binding differ by over 2 eV. The precursor's carbon has no sink in the model's main runs, so any that stays shuts the face, and limits the growth by assumption. A lack of deposition by the precursor alone, or a window's upper end, is therefore no sign that it's stable. In the other limit, if its carbon can also become graphite with no barrier, which may be too easy, the precursor alone first goes on depositing at 200 °C in rev-vdW-DF2. Only bare C atoms and chains become graphite, so any other fragments can jam the face, and delay that by over 100 K. Near or below the simulated amounts of Ni* and O*, DFT's layers rebuild the face or react, so their saturation is unsure, and a real face may go on reacting.", "rev-vdW-DF2": 323.0, "r²SCAN+rVV10": 323.0, "optB88-vdW": 323.0, "RPBE": 323.0}, {"member": "NiSi(111)", "note": "Perhaps lower in rev-vdW-DF2, r²SCAN+rVV10 and optB88-vdW. With shared crowding, 448 K. As the precursor lands, a ligand already lets go of much of its hold on the metal, so its binding includes that, and its first barriers aren't those of the whole molecule. Whether a search finds such a form is partly chance, and can make similar precursors' binding differ by over 2 eV. The precursor's carbon has no sink in the model's main runs, so any that stays shuts the face, and limits the growth by assumption. A lack of deposition by the precursor alone, or a window's upper end, is therefore no sign that it's stable. In the other limit, if its carbon can also become graphite with no barrier, which may be too easy, the precursor alone still stops up to 650 °C in rev-vdW-DF2. Other residues, or fragments that don't reach bare C, can still shut the face, so that is no sign of stability either. Near or below the simulated amounts of O*, DFT's layers rebuild the face or react, so their saturation is unsure, and a real face may go on reacting.", "rev-vdW-DF2": 323.0, "r²SCAN+rVV10": 323.0, "optB88-vdW": 323.0}, {"member": "NiSi₂(111)", "note": "None up to 923 K in RPBE. Perhaps lower in rev-vdW-DF2, r²SCAN+rVV10 and optB88-vdW. With shared crowding, 473 K. Any metal from the precursor by itself grows at this compound face's rates, though it would soon cover the face, so such growth may be false. The precursor's carbon has no sink in the model's main runs, so any that stays shuts the face, and limits the growth by assumption. A lack of deposition by the precursor alone, or a window's upper end, is therefore no sign that it's stable. In the other limit, if its carbon can also become graphite with no barrier, which may be too easy, the precursor alone still stops up to 650 °C in rev-vdW-DF2. Other residues, or fragments that don't reach bare C, can still shut the face, so that is no sign of stability either. Near or below the simulated amounts of O*, DFT's layers rebuild the face or react, so their saturation is unsure, and a real face may go on reacting.", "rev-vdW-DF2": 323.0, "r²SCAN+rVV10": 323.0, "optB88-vdW": 323.0}, {"member": "δ-Ni₂Si(100)", "note": "None up to 923 K in RPBE. Perhaps lower in rev-vdW-DF2, r²SCAN+rVV10 and optB88-vdW. With shared crowding, 373 K. Any metal from the precursor by itself grows at this compound face's rates, though it would soon cover the face, so such growth may be false. The precursor's carbon has no sink in the model's main runs, so any that stays shuts the face, and limits the growth by assumption. A lack of deposition by the precursor alone, or a window's upper end, is therefore no sign that it's stable. In the other limit, if its carbon can also become graphite with no barrier, which may be too easy, the precursor alone first goes on depositing at 425 °C in rev-vdW-DF2. Only bare C atoms and chains become graphite, so any other fragments can jam the face, and delay that by over 100 K.", "rev-vdW-DF2": 323.0, "r²SCAN+rVV10": 323.0, "optB88-vdW": 323.0}]}, {"quantity": "the lowest temperature at which the precursor by itself goes on depositing if its carbon can also become graphite with no barrier, in K", "methods_and_checks": ["Our own mean-field simulations of thermal ALD on one face of the film, every 25 °C from 50 to 650 °C, with rate constants from plane-wave DFT: rev-vdW-DF2's structures and vibrations, and each functional's single points. Doses are 10 Pa of the precursor for 2 s and 100 Pa of each co-reactant for 10 s. optB88-vdW is close kin to rev-vdW-DF2, and RPBE has no dispersion, which can give a molecule a false barrier to landing. The model has only the film's own surface and buries free carbon only where a quantity says so, so it can miss the decomposition that ends a real window. It assumes that by-products never return, so that an uphill cycle can run, that a dose of Si or B limits itself, and that just one layer of a compound film can react in a cycle, and mixes freely. It also assumes that H and a co-reactant's own species don't crowd the precursor's, though in DFT's layers they do. Many windows rest on that, so a note gives rev-vdW-DF2's value with shared crowding where it differs. Each cycle has its own list of steps, whose choice can change a carbon-bearing precursor's growth hundreds of times, and decide whether there is any. A full layer can jam, since a step's products need their whole size in it, which can give a false lack of growth. Growth can be very sensitive to those sizes: making one residue 7% smaller cut one cycle's a hundredfold, and giving fragments that differ only in H their own sizes, in place of one, moved some onsets by over 200 K, in several functionals alike. Growth counts as the film's where it's near its composition, the precursor doesn't go on depositing with its residues, and no one foreign solid stays favoured, with over one atom a nm² of its foreign elements on the face, through all the doses (in unlimited growth, the precursor's) of the last cycle, or of most of the last ones where they swing. One usually is after some dose, so a real film may be impure. Growth doesn't count as self-limited where a longer dose of the precursor, or of a co-reactant with Al or Zn, was found to raise the deposit steeply, to several layers. All four functionals put every checked deposition from a halide, a carbonyl or RuO4 too far uphill, by about half of its enthalpy's mean size, so a lack of growth, or etching, may be false even where they agree. This model missed our pass mark against published processes (70% of each outcome right, and temperatures within 50 K, better than guessing their median and 75% in order). So did an earlier version, whose cases guided its changes. It ran at its own doses, on flat faces, and is fitted to no case, but wasn't built blind to any. Growth counted, self-limited or not, at any temperature that the paper tried, unless one foreign solid stayed favoured. The figures are rev-vdW-DF2's. Its new cases are too few for a pass. Of 6 processes that grew the metal, it grew it in 3, but all of those are just old cases with one more dose. In 6 that grew an oxide or a nitride, it grew no metal, but nothing else either. For 7 precursors, its temperatures of decomposition were a mean 219 K from the published ones (42% of the absolute temperature; +162 K with its sign), or 120 K (23%; +40 K) if their carbon can become graphite, against 85 K for guessing their median. Many of the published ones are only upper bounds, and one is disputed. On the old cases, which are no test of the changes, it grew the metal in 19 of the 24 that did (RPBE in 4, and rev-vdW-DF2 in 2 if every adsorbate crowds every other), and wrongly in 3 of the 11 that didn't. It was off by 78 K (16%; +58 K) in 18 lowest reported temperatures of growth, against 47 K for guessing, and by 267 K (50%; +255 K) in 8 of decomposition, or 126 K (24%; +37 K) with graphite, against 86 K. Temperatures outside 50 to 650 °C count as those ends, and without graphite 9 of the 15 precursors didn't decompose below 650 °C. Most of the processes that grew the metal burn the ligands of Ru, Rh or Ir, and none confirms the model's growth from a chloride, or of a silicide or an aluminide. The model also missed our pass mark on published processes for Co, Cu, Ni, Pt, W and four nitrides, with no silicide or aluminide among them. They were listed beforehand, but the model was then changed after runs on closely related cycles, and a few weren't calculated. In rev-vdW-DF2 it grew the metal in 13 of 15 that did (7 if every adsorbate crowds every other, and 4 in RPBE), though two of those were only a Cu precursor's own decomposition. The count stayed at 13 until more of nitrogen's steps were added, which made it 14, but that came after these results had been seen, so the gain is no test. It grew the metal in just 2 of 12 more that had been set aside as poorer tests. It grew a conducting nitride in 2 of 10 that did, and only from 450 °C. Of 28 that gave an oxide, another nitride or nothing, it wrongly grew the conductor in 11 (4 with that crowding), and nothing in 14. With O₂ or O₃ as the only co-reactant, all 12 processes of Co, Cu, Ni and W really gave oxides, but it gave the metal in 7. It was off by a mean 122 K (23% of the absolute temperature; +89 K with its sign) in 11 lowest reported temperatures of growth, most of all on the nitrides, against 79 K for guessing their median. In 11 temperatures of decomposition, many only bounds and none on Cu or Ni, it was off by 264 K (51%; +264 K), or 135 K (26%; +84 K) with graphite, against 66 K. Those figures count as 650 °C the 2 that didn't grow below that, and the 7 that didn't decompose (1 with graphite)."], "members": [{"member": "NiSi(010)", "note": "Any metal from the precursor by itself grows at this compound face's rates, though it would soon cover the face, so such growth may be false. As the precursor lands, a ligand already lets go of much of its hold on the metal, so its binding includes that, and its first barriers aren't those of the whole molecule. Whether a search finds such a form is partly chance, and can make similar precursors' binding differ by over 2 eV. The precursor's carbon has no sink in the model's main runs, so any that stays shuts the face, and limits the growth by assumption. A lack of deposition by the precursor alone, or a window's upper end, is therefore no sign that it's stable. In the other limit, if its carbon can also become graphite with no barrier, which may be too easy, the precursor alone first goes on depositing at 200 °C in rev-vdW-DF2. Only bare C atoms and chains become graphite, so any other fragments can jam the face, and delay that by over 100 K. Near or below the simulated amounts of Ni* and O*, DFT's layers rebuild the face or react, so their saturation is unsure, and a real face may go on reacting.", "rev-vdW-DF2": 473.0, "r²SCAN+rVV10": 498.0, "optB88-vdW": 473.0, "RPBE": 498.0}, {"member": "NiSi(111)", "note": "No temperature can be given in rev-vdW-DF2, r²SCAN+rVV10, optB88-vdW and RPBE. As the precursor lands, a ligand already lets go of much of its hold on the metal, so its binding includes that, and its first barriers aren't those of the whole molecule. Whether a search finds such a form is partly chance, and can make similar precursors' binding differ by over 2 eV. The precursor's carbon has no sink in the model's main runs, so any that stays shuts the face, and limits the growth by assumption. A lack of deposition by the precursor alone, or a window's upper end, is therefore no sign that it's stable. In the other limit, if its carbon can also become graphite with no barrier, which may be too easy, the precursor alone still stops up to 650 °C in rev-vdW-DF2. Other residues, or fragments that don't reach bare C, can still shut the face, so that is no sign of stability either. Near or below the simulated amounts of O*, DFT's layers rebuild the face or react, so their saturation is unsure, and a real face may go on reacting."}, {"member": "NiSi₂(111)", "note": "No temperature can be given in rev-vdW-DF2, r²SCAN+rVV10, optB88-vdW and RPBE. Any metal from the precursor by itself grows at this compound face's rates, though it would soon cover the face, so such growth may be false. The precursor's carbon has no sink in the model's main runs, so any that stays shuts the face, and limits the growth by assumption. A lack of deposition by the precursor alone, or a window's upper end, is therefore no sign that it's stable. In the other limit, if its carbon can also become graphite with no barrier, which may be too easy, the precursor alone still stops up to 650 °C in rev-vdW-DF2. Other residues, or fragments that don't reach bare C, can still shut the face, so that is no sign of stability either. Near or below the simulated amounts of O*, DFT's layers rebuild the face or react, so their saturation is unsure, and a real face may go on reacting."}, {"member": "δ-Ni₂Si(100)", "note": "With shared crowding, 323 K. Any metal from the precursor by itself grows at this compound face's rates, though it would soon cover the face, so such growth may be false. The precursor's carbon has no sink in the model's main runs, so any that stays shuts the face, and limits the growth by assumption. A lack of deposition by the precursor alone, or a window's upper end, is therefore no sign that it's stable. In the other limit, if its carbon can also become graphite with no barrier, which may be too easy, the precursor alone first goes on depositing at 425 °C in rev-vdW-DF2. Only bare C atoms and chains become graphite, so any other fragments can jam the face, and delay that by over 100 K.", "rev-vdW-DF2": 698.0, "r²SCAN+rVV10": 748.0, "optB88-vdW": 698.0, "RPBE": 923.0}], "agreement": {"margin": 25.0, "all methods but RPBE": {"on_each_member's_sign": {"agree": 2, "disagree": 0}, "on_each_pair's_order": {"agree": 1, "disagree": 0}}, "all methods": {"on_each_member's_sign": {"agree": 2, "disagree": 0}, "on_each_pair's_order": {"agree": 1, "disagree": 0}}, "r²SCAN+rVV10 against rev-vdW-DF2": {"on_each_member's_sign": {"agree": 2, "disagree": 0}, "on_each_pair's_order": {"agree": 1, "disagree": 0}, "mean_difference": 37.5, "mean_absolute_difference_as_percent_of_the_mean_size": 6.4, "mean_absolute_difference_in_changes_between_members_as_percent_of_their_mean_size": 11.1}, "optB88-vdW against rev-vdW-DF2": {"on_each_member's_sign": {"agree": 2, "disagree": 0}, "on_each_pair's_order": {"agree": 1, "disagree": 0}, "mean_difference": 0.0, "mean_absolute_difference_as_percent_of_the_mean_size": 0.0, "mean_absolute_difference_in_changes_between_members_as_percent_of_their_mean_size": 0.0}, "RPBE against rev-vdW-DF2": {"on_each_member's_sign": {"agree": 2, "disagree": 0}, "on_each_pair's_order": {"agree": 1, "disagree": 0}, "mean_difference": 125.0, "mean_absolute_difference_as_percent_of_the_mean_size": 21.3, "mean_absolute_difference_in_changes_between_members_as_percent_of_their_mean_size": 88.9}}}, {"quantity": "the width of the film's window of self-limited growth up to 400 °C, in K (25 for each temperature in it)", "methods_and_checks": ["Our own mean-field simulations of thermal ALD on one face of the film, every 25 °C from 50 to 650 °C, with rate constants from plane-wave DFT: rev-vdW-DF2's structures and vibrations, and each functional's single points. Doses are 10 Pa of the precursor for 2 s and 100 Pa of each co-reactant for 10 s. optB88-vdW is close kin to rev-vdW-DF2, and RPBE has no dispersion, which can give a molecule a false barrier to landing. The model has only the film's own surface and buries free carbon only where a quantity says so, so it can miss the decomposition that ends a real window. It assumes that by-products never return, so that an uphill cycle can run, that a dose of Si or B limits itself, and that just one layer of a compound film can react in a cycle, and mixes freely. It also assumes that H and a co-reactant's own species don't crowd the precursor's, though in DFT's layers they do. Many windows rest on that, so a note gives rev-vdW-DF2's value with shared crowding where it differs. Each cycle has its own list of steps, whose choice can change a carbon-bearing precursor's growth hundreds of times, and decide whether there is any. A full layer can jam, since a step's products need their whole size in it, which can give a false lack of growth. Growth can be very sensitive to those sizes: making one residue 7% smaller cut one cycle's a hundredfold, and giving fragments that differ only in H their own sizes, in place of one, moved some onsets by over 200 K, in several functionals alike. Growth counts as the film's where it's near its composition, the precursor doesn't go on depositing with its residues, and no one foreign solid stays favoured, with over one atom a nm² of its foreign elements on the face, through all the doses (in unlimited growth, the precursor's) of the last cycle, or of most of the last ones where they swing. One usually is after some dose, so a real film may be impure. Growth doesn't count as self-limited where a longer dose of the precursor, or of a co-reactant with Al or Zn, was found to raise the deposit steeply, to several layers. All four functionals put every checked deposition from a halide, a carbonyl or RuO4 too far uphill, by about half of its enthalpy's mean size, so a lack of growth, or etching, may be false even where they agree. This model missed our pass mark against published processes (70% of each outcome right, and temperatures within 50 K, better than guessing their median and 75% in order). So did an earlier version, whose cases guided its changes. It ran at its own doses, on flat faces, and is fitted to no case, but wasn't built blind to any. Growth counted, self-limited or not, at any temperature that the paper tried, unless one foreign solid stayed favoured. The figures are rev-vdW-DF2's. Its new cases are too few for a pass. Of 6 processes that grew the metal, it grew it in 3, but all of those are just old cases with one more dose. In 6 that grew an oxide or a nitride, it grew no metal, but nothing else either. For 7 precursors, its temperatures of decomposition were a mean 219 K from the published ones (42% of the absolute temperature; +162 K with its sign), or 120 K (23%; +40 K) if their carbon can become graphite, against 85 K for guessing their median. Many of the published ones are only upper bounds, and one is disputed. On the old cases, which are no test of the changes, it grew the metal in 19 of the 24 that did (RPBE in 4, and rev-vdW-DF2 in 2 if every adsorbate crowds every other), and wrongly in 3 of the 11 that didn't. It was off by 78 K (16%; +58 K) in 18 lowest reported temperatures of growth, against 47 K for guessing, and by 267 K (50%; +255 K) in 8 of decomposition, or 126 K (24%; +37 K) with graphite, against 86 K. Temperatures outside 50 to 650 °C count as those ends, and without graphite 9 of the 15 precursors didn't decompose below 650 °C. Most of the processes that grew the metal burn the ligands of Ru, Rh or Ir, and none confirms the model's growth from a chloride, or of a silicide or an aluminide. The model also missed our pass mark on published processes for Co, Cu, Ni, Pt, W and four nitrides, with no silicide or aluminide among them. They were listed beforehand, but the model was then changed after runs on closely related cycles, and a few weren't calculated. In rev-vdW-DF2 it grew the metal in 13 of 15 that did (7 if every adsorbate crowds every other, and 4 in RPBE), though two of those were only a Cu precursor's own decomposition. The count stayed at 13 until more of nitrogen's steps were added, which made it 14, but that came after these results had been seen, so the gain is no test. It grew the metal in just 2 of 12 more that had been set aside as poorer tests. It grew a conducting nitride in 2 of 10 that did, and only from 450 °C. Of 28 that gave an oxide, another nitride or nothing, it wrongly grew the conductor in 11 (4 with that crowding), and nothing in 14. With O₂ or O₃ as the only co-reactant, all 12 processes of Co, Cu, Ni and W really gave oxides, but it gave the metal in 7. It was off by a mean 122 K (23% of the absolute temperature; +89 K with its sign) in 11 lowest reported temperatures of growth, most of all on the nitrides, against 79 K for guessing their median. In 11 temperatures of decomposition, many only bounds and none on Cu or Ni, it was off by 264 K (51%; +264 K), or 135 K (26%; +84 K) with graphite, against 66 K. Those figures count as 650 °C the 2 that didn't grow below that, and the 7 that didn't decompose (1 with graphite)."], "members": [{"member": "NiSi(010)", "note": "At 450 °C in RPBE the deposit's ratio of Si to Ni is over an eighth off 1, so some or all of it is another silicide or the metal, though it counts as NiSi. Any metal from the precursor by itself grows at this compound face's rates, though it would soon cover the face, so such growth may be false. As the precursor lands, a ligand already lets go of much of its hold on the metal, so its binding includes that, and its first barriers aren't those of the whole molecule. Whether a search finds such a form is partly chance, and can make similar precursors' binding differ by over 2 eV. The precursor's carbon has no sink in the model's main runs, so any that stays shuts the face, and limits the growth by assumption. A lack of deposition by the precursor alone, or a window's upper end, is therefore no sign that it's stable. In the other limit, if its carbon can also become graphite with no barrier, which may be too easy, the precursor alone first goes on depositing at 200 °C in rev-vdW-DF2. Only bare C atoms and chains become graphite, so any other fragments can jam the face, and delay that by over 100 K. Growth counts as self-limited at 175 °C in optB88-vdW, though it's unlimited at a lower temperature. Only thresholds tell the two apart, so it may still rise in step with the dose. At 50 °C in r²SCAN+rVV10 the cycles don't settle, but swing, and their mean is given. Such swings need the model's uniform layer, and may not be real. In rev-vdW-DF2 at 50 to 350 °C a dose converts or removes nearly all of the main solid in the one layer within reach, so with a deeper reach it might go on. Near or below the simulated amounts of Ni* and O*, DFT's layers rebuild the face or react, so their saturation is unsure, and a real face may go on reacting.", "rev-vdW-DF2": 0.0, "r²SCAN+rVV10": 0.0, "optB88-vdW": 0.0, "RPBE": 0.0}, {"member": "NiSi(111)", "note": "As the precursor lands, a ligand already lets go of much of its hold on the metal, so its binding includes that, and its first barriers aren't those of the whole molecule. Whether a search finds such a form is partly chance, and can make similar precursors' binding differ by over 2 eV. The precursor's carbon has no sink in the model's main runs, so any that stays shuts the face, and limits the growth by assumption. A lack of deposition by the precursor alone, or a window's upper end, is therefore no sign that it's stable. In the other limit, if its carbon can also become graphite with no barrier, which may be too easy, the precursor alone still stops up to 650 °C in rev-vdW-DF2. Other residues, or fragments that don't reach bare C, can still shut the face, so that is no sign of stability either. Near or below the simulated amounts of O*, DFT's layers rebuild the face or react, so their saturation is unsure, and a real face may go on reacting.", "rev-vdW-DF2": 0.0, "r²SCAN+rVV10": 0.0, "optB88-vdW": 0.0, "RPBE": 0.0}, {"member": "NiSi₂(111)", "note": "Any metal from the precursor by itself grows at this compound face's rates, though it would soon cover the face, so such growth may be false. The precursor's carbon has no sink in the model's main runs, so any that stays shuts the face, and limits the growth by assumption. A lack of deposition by the precursor alone, or a window's upper end, is therefore no sign that it's stable. In the other limit, if its carbon can also become graphite with no barrier, which may be too easy, the precursor alone still stops up to 650 °C in rev-vdW-DF2. Other residues, or fragments that don't reach bare C, can still shut the face, so that is no sign of stability either. Near or below the simulated amounts of O*, DFT's layers rebuild the face or react, so their saturation is unsure, and a real face may go on reacting.", "rev-vdW-DF2": 0.0, "r²SCAN+rVV10": 0.0, "optB88-vdW": 0.0, "RPBE": 0.0}, {"member": "δ-Ni₂Si(100)", "note": "Any metal from the precursor by itself grows at this compound face's rates, though it would soon cover the face, so such growth may be false. The precursor's carbon has no sink in the model's main runs, so any that stays shuts the face, and limits the growth by assumption. A lack of deposition by the precursor alone, or a window's upper end, is therefore no sign that it's stable. In the other limit, if its carbon can also become graphite with no barrier, which may be too easy, the precursor alone first goes on depositing at 425 °C in rev-vdW-DF2. Only bare C atoms and chains become graphite, so any other fragments can jam the face, and delay that by over 100 K. Near or below the simulated amounts of Si*, DFT's layers rebuild the face or react, so their saturation is unsure, and a real face may go on reacting.", "rev-vdW-DF2": 0.0, "r²SCAN+rVV10": 0.0, "optB88-vdW": 0.0, "RPBE": 0.0}], "agreement": {"margin": 25.0, "all methods but RPBE": {"on_each_member's_sign": {"agree": 0, "disagree": 0, "too_close_to_tell": 4}, "on_each_pair's_order": {"agree": 0, "disagree": 0, "too_close_to_tell": 6}}, "all methods": {"on_each_member's_sign": {"agree": 0, "disagree": 0, "too_close_to_tell": 4}, "on_each_pair's_order": {"agree": 0, "disagree": 0, "too_close_to_tell": 6}}, "r²SCAN+rVV10 against rev-vdW-DF2": {"on_each_member's_sign": {"agree": 0, "disagree": 0, "too_close_to_tell": 4}, "on_each_pair's_order": {"agree": 0, "disagree": 0, "too_close_to_tell": 6}, "mean_difference": 0.0, "mean_absolute_difference_as_percent_of_the_mean_size": null, "mean_absolute_difference_in_changes_between_members_as_percent_of_their_mean_size": null}, "optB88-vdW against rev-vdW-DF2": {"on_each_member's_sign": {"agree": 0, "disagree": 0, "too_close_to_tell": 4}, "on_each_pair's_order": {"agree": 0, "disagree": 0, "too_close_to_tell": 6}, "mean_difference": 0.0, "mean_absolute_difference_as_percent_of_the_mean_size": null, "mean_absolute_difference_in_changes_between_members_as_percent_of_their_mean_size": null}, "RPBE against rev-vdW-DF2": {"on_each_member's_sign": {"agree": 0, "disagree": 0, "too_close_to_tell": 4}, "on_each_pair's_order": {"agree": 0, "disagree": 0, "too_close_to_tell": 6}, "mean_difference": 0.0, "mean_absolute_difference_as_percent_of_the_mean_size": null, "mean_absolute_difference_in_changes_between_members_as_percent_of_their_mean_size": null}}}]}